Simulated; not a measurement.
{"formula": "Ca3InN3", "space_group": "P2_1/c", "property": "Bader charges", "method": {"name": "r²SCAN, with Bader's analysis of the density", "program": "our DFT code", "known_error": "In our tests on over 100 crystals, our DFT code's and VASP's mean charges of an element differed by 0.01 e in the median, and by about 0.3 e at most, in perchlorates, where our DFT code's match a calculation with all the electrons."}, "notes": ["Sites are numbered by element in the order of the structure's list, and are given only where an element's atoms differ by 0.05 e or more.", "A Bader charge is not an oxidation state: in a salt it's usually smaller, and in an alloy it also counts how the atoms share the space.", "Our own script averages the atoms' charges, and gives any maximum of the density on a bond between two like atoms of a non-metal or metalloid to those atoms.", "The remaining notes are on the crystal's structure and ground state.", "The gap in r²SCAN is typically 20 to 30% too narrow, by our tests."], "caution": "The crystal's structure or ground state is in some doubt; see the notes after the results.", "values": {"mean_charges_e": {"Ca": 1.43, "In": 1.2, "N": -1.83}, "charges_of_unlike_sites_e": {"N1": -1.78, "N2": -1.8, "N3": -1.91}, "mean_basin_volumes_Å3": {"Ca": 13.4, "In": 17.3, "N": 19.5}}, "structure": {"cell": {"a": 7.11, "b": 6.121, "c": 10.67, "beta": 89.69}, "sites": [["Ca", "4e", 0.1274, 0.1658, 0.1691], ["Ca", "4e", 0.3581, 0.7716, 0.8188], ["Ca", "4e", 0.4008, 0.2565, 0.9373], ["In", "4e", 0.148, 0.6373, 0.065], ["N", "4e", 0.1181, -0.0046, 0.3673], ["N", "4e", 0.2883, 0.5667, 0.5277], ["N", "4e", 0.3721, 0.06, 0.6579]], "relaxed_in": "r²SCAN", "starting_structure": "a guess, made by putting other elements into another crystal's structure, and relaxing or resizing it with learned potentials"}, "ground_state": {"method": "r²SCAN", "program": "our DFT code", "energy_above_hull_meV_per_atom": 51, "magnetic_order": "none"}, "notes_on_the_results": {"notes": ["The remaining notes are on the crystal's structure and ground state.", "The crystal's relaxation moved far from the starting structure.", "Learned potentials relaxed some other structures of this formula and put them higher, and DFT didn't calculate them, so one may still be lower."]}, "run_times": {"this_property": ["Our DFT code, r²SCAN single point with Bader charges (28 atoms, 90 k-points): 29 s on 16 vCPUs (Intel Xeon)."]}}